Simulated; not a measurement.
{"formula": "FrCuNpSe3", "space_group": "Cmcm", "property": "Bader charges", "method": {"name": "r²SCAN+rVV10, with Bader's analysis of the density", "program": "our DFT code", "known_error": "In our tests on over 100 crystals, our DFT code's and VASP's mean charges of an element differed by 0.01 e in the median, and by about 0.3 e at most, in perchlorates, where our DFT code's match a calculation with all the electrons."}, "notes": ["A Bader charge is not an oxidation state: in a salt it's usually smaller, and in an alloy it also counts how the atoms share the space.", "Our own script averages the atoms' charges, and gives any maximum of the density on a bond between two like atoms of a non-metal or metalloid to those atoms.", "The values leave out spin–orbit coupling.", "The remaining notes are on the crystal's structure and ground state.", "Nearly all the compounds of Fr from which the hull is built are copies of like elements' compounds, so a missing competing phase is likelier than usual.", "A partly filled 5f shell has several states in r²SCAN, and a calculation can end in one that is up to 0.1 eV per atom above the lowest, with another gap and another ranking of the magnetic orders.", "The ground state's moments on neptunium are the spins alone, without the orbital moments that spin–orbit coupling brings. The real moments on neptunium, and their order, may be quite different, or they may vanish.", "r²SCAN puts the filled 5f levels of neptunium too high and the empty ones too low, so the real gap may be much wider than r²SCAN's.", "r²SCAN+rVV10 can choose the wrong magnetic order, or give one to a crystal that really has none."], "values": {"mean_charges_e": {"Fr": 0.81, "Cu": 0.35, "Np": 1.87, "Se": -1.01}, "mean_basin_volumes_Å3": {"Fr": 41.1, "Cu": 14.7, "Np": 19.9, "Se": 33.8}}, "structure": {"cell": {"a": 4.129, "b": 16.037, "c": 10.698}, "sites": [["Fr", "4c", 0, 0.2588, 0.25], ["Cu", "4c", 0, 0.5344, 0.25], ["Np", "4a", 0, 0, 0], ["Se", "4c", 0, 0.9469, 0.25], ["Se", "8f", 0, 0.3849, 0.5587]], "relaxed_in": "r²SCAN+rVV10", "starting_structure": "a guess, made by putting other elements into another crystal's structure, with its cell estimated from like compounds, by learned potentials and a fit to DFT's volumes"}, "ground_state": {"method": "r²SCAN+rVV10", "program": "our DFT code", "energy_above_hull_meV_per_atom": 0, "magnetic_order": "antiferromagnetic"}, "run_times": {"this_property": ["Our DFT code, r²SCAN+rVV10 single point with Bader charges (12 atoms, 108 k-points, spin-polarised): 97 s on 16 vCPUs (AMD EPYC)."]}}